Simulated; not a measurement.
{"formula": "NaBi3O2(PO4)2", "space_group": "P1", "property": "Bader charges", "method": {"name": "r²SCAN, with Bader's analysis of the density", "program": "our DFT code", "known_error": "In our tests on over 100 crystals, our DFT code's and VASP's mean charges of an element differed by 0.01 e in the median, and by about 0.3 e at most, in perchlorates, where our DFT code's match a calculation with all the electrons."}, "notes": ["Sites are numbered by element in the order of the structure's list, and are given only where an element's atoms differ by 0.05 e or more.", "A Bader charge is not an oxidation state: in a salt it's usually smaller, and in an alloy it also counts how the atoms share the space.", "Our own script averages the atoms' charges, and gives any maximum of the density on a bond between two like atoms of a non-metal or metalloid to those atoms.", "The values leave out spin–orbit coupling.", "The remaining notes are on the crystal's structure and ground state.", "With spin–orbit coupling a gap in r²SCAN is usually too narrow, so it needn't be nearer the real one than the gap without."], "values": {"mean_charges_e": {"Na": 0.89, "Bi": 2.05, "P": 3.86, "O": -1.48}, "charges_of_unlike_sites_e": {"Bi1": 2.0, "Bi2": 2.08, "Bi3": 2.06, "O1": -1.54, "O2": -1.52, "O3": -1.52, "O4": -1.23, "O5": -1.53, "O6": -1.54, "O7": -1.55, "O8": -1.51, "O9": -1.26, "O10": -1.55}, "mean_basin_volumes_Å3": {"Na": 8.8, "Bi": 18.9, "P": 2.8, "O": 15.4}}, "structure": {"cell": {"a": 5.614, "b": 6.704, "c": 6.942, "alpha": 107.2, "beta": 109.1, "gamma": 99.65}, "sites": [["Na", "1a", 0, 0, 0], ["Bi", "1a", 0.2211, 0.5581, 0.1049], ["Bi", "1a", 0.4517, 0.169, 0.7579], ["Bi", "1a", 0.7856, 0.3788, 0.3477], ["P", "1a", 0.4348, 0.6313, 0.6914], ["P", "1a", 0.8289, 0.9445, 0.4355], ["O", "1a", 0.0101, 0.9706, 0.6672], ["O", "1a", 0.2551, 0.4897, 0.7622], ["O", "1a", 0.254, 0.6014, 0.4545], ["O", "1a", 0.38, 0.2877, 0.0816], ["O", "1a", 0.5253, 0.8731, 0.8441], ["O", "1a", 0.5995, 0.0434, 0.4365], ["O", "1a", 0.6682, 0.5423, 0.6961], ["O", "1a", 0.7056, 0.6961, 0.2893], ["O", "1a", 0.8582, 0.3187, 0.0417], ["O", "1a", 0.9897, 0.0622, 0.3383]], "relaxed_in": "r²SCAN", "starting_structure": "a guess, made by putting other elements into another crystal's structure, and relaxing or resizing it with learned potentials"}, "ground_state": {"method": "r²SCAN", "program": "our DFT code", "energy_above_hull_meV_per_atom": 0, "magnetic_order": "none"}, "notes_on_the_results": {"notes": ["The remaining notes are on the crystal's structure and ground state.", "Without spin–orbit coupling, a wide gap in r²SCAN of an oxide of Bi is typically within about 10% of the measured edge of absorption."]}, "run_times": {"this_property": ["Our DFT code, r²SCAN single point with Bader charges (16 atoms, 180 k-points): 25 s on 16 vCPUs (Intel Xeon)."]}}